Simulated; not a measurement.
{"series": "Selective deposition: each precursor on a layer of Si(nBu)(OH)₃ [butyltrihydroxysilane] on amorphous HfO₂ with 6.7 OH per nm²", "what_changes": "the precursor", "about": "These values are gathered from the members' own records, and the series may have further members that aren't given here. A pair of members is compared in the methods that have both. The methods disagree on it if two put it in opposite orders, each by more than any stated margin, and it's otherwise too close to tell if one is within that margin. Signs are counted likewise. A percentage is null where the mean size is within the margin. Agreement between methods doesn't show that they're right.", "quantities": [{"quantity": "the whole precursor's adsorption energy on the full layer, in eV", "methods_and_checks": ["Plane-wave PAW DFT on slabs in the DFT code. Learned potentials proposed the structures, r²SCAN+rVV10 converged them, and any other method is a single point on those. Energies have no zero-point terms. Each member has the fastest of its searched reactions, by transition-state theory at 250 °C and 10 Pa, so the sort can change along the series. A product can fall back until its by-product leaves, or until a further step uses it up, which is assumed to take a second. An H atom that splits off an arriving molecule on a metal is assumed not to return. The layer is one packing in a small periodic cell, on an ideal slab, and a missing molecule repeats in every cell. A real layer has a range of gaps, and boundaries and dirt, and can spread aside to make room. A co-reactant can also change it, as by hydrolysing a silane's remaining ligands. So these numbers don't say whether a real film grows. No barrier in a layer has been checked against a measurement. Forty cases on layers were searched again, from another seed and with twice the effort. In r²SCAN+rVV10, 76 bound states moved by 0.06 eV on average (5% of the binding), and three were lower by 0.2 to 0.9 eV. 126 reactions' tops moved by 0.15 eV (13% of their mean distance from the gas's level): 12 were lower by 0.2 to 1.3 eV, and 14 higher by 0.2 to 1.0. So the fastest rate at 250 °C moved over a hundredfold on 17 of 75 faces. Both searches share their potentials and their rules for sites, and can miss the same path. These are calculated steps on ideal slabs, and no forecast of whether or where a film grows, even where the methods agree. A rule that we built on such steps called 22 of 50 published cases of selective deposition rightly (44%), where always saying “no selectivity” gets 25."], "members": [{"member": "Hf(NMe₂)₄ [tetrakis(dimethylamido)hafnium]", "r²SCAN+rVV10": -0.75, "rev-vdW-DF2": -0.67, "optB88-vdW": -1.0, "HSE06-D3(BJ)": -0.74, "ωB97M-V": -0.83}, {"member": "HfCl₄ [hafnium tetrachloride]", "r²SCAN+rVV10": -0.57, "rev-vdW-DF2": -0.45, "optB88-vdW": -0.7, "HSE06-D3(BJ)": -0.64, "ωB97M-V": -0.67}, {"member": "HfCp(NMe₂)₃ [(cyclopentadienyl)tris(dimethylamido)hafnium]", "r²SCAN+rVV10": -0.99, "rev-vdW-DF2": -0.89, "optB88-vdW": -1.34, "HSE06-D3(BJ)": -0.98, "ωB97M-V": -1.18}], "agreement": {"margin": 0.1, "all methods": {"on_each_member's_sign": {"agree": 3, "disagree": 0}, "on_each_pair's_order": {"agree": 2, "disagree": 0, "too_close_to_tell": 1}}, "rev-vdW-DF2 against r²SCAN+rVV10": {"on_each_member's_sign": {"agree": 3, "disagree": 0}, "on_each_pair's_order": {"agree": 3, "disagree": 0}, "mean_difference": 0.1, "mean_absolute_difference_as_percent_of_the_mean_size": 13.0, "mean_absolute_difference_in_changes_between_members_as_percent_of_their_mean_size": 9.5}, "optB88-vdW against r²SCAN+rVV10": {"on_each_member's_sign": {"agree": 3, "disagree": 0}, "on_each_pair's_order": {"agree": 3, "disagree": 0}, "mean_difference": -0.243, "mean_absolute_difference_as_percent_of_the_mean_size": 31.6, "mean_absolute_difference_in_changes_between_members_as_percent_of_their_mean_size": 52.4}, "HSE06-D3(BJ) against r²SCAN+rVV10": {"on_each_member's_sign": {"agree": 3, "disagree": 0}, "on_each_pair's_order": {"agree": 2, "disagree": 0, "too_close_to_tell": 1}, "mean_difference": -0.0167, "mean_absolute_difference_as_percent_of_the_mean_size": 3.9, "mean_absolute_difference_in_changes_between_members_as_percent_of_their_mean_size": 19.0}, "ωB97M-V against r²SCAN+rVV10": {"on_each_member's_sign": {"agree": 3, "disagree": 0}, "on_each_pair's_order": {"agree": 3, "disagree": 0}, "mean_difference": -0.123, "mean_absolute_difference_as_percent_of_the_mean_size": 16.0, "mean_absolute_difference_in_changes_between_members_as_percent_of_their_mean_size": 26.2}}}, {"quantity": "the energy of the fastest reaction's top on the full layer, from the reactants, in eV", "methods_and_checks": ["Plane-wave PAW DFT on slabs in the DFT code. Learned potentials proposed the structures, r²SCAN+rVV10 converged them, and any other method is a single point on those. Energies have no zero-point terms. Each member has the fastest of its searched reactions, by transition-state theory at 250 °C and 10 Pa, so the sort can change along the series. A product can fall back until its by-product leaves, or until a further step uses it up, which is assumed to take a second. An H atom that splits off an arriving molecule on a metal is assumed not to return. The layer is one packing in a small periodic cell, on an ideal slab, and a missing molecule repeats in every cell. A real layer has a range of gaps, and boundaries and dirt, and can spread aside to make room. A co-reactant can also change it, as by hydrolysing a silane's remaining ligands. So these numbers don't say whether a real film grows. No barrier in a layer has been checked against a measurement. Forty cases on layers were searched again, from another seed and with twice the effort. In r²SCAN+rVV10, 76 bound states moved by 0.06 eV on average (5% of the binding), and three were lower by 0.2 to 0.9 eV. 126 reactions' tops moved by 0.15 eV (13% of their mean distance from the gas's level): 12 were lower by 0.2 to 1.3 eV, and 14 higher by 0.2 to 1.0. So the fastest rate at 250 °C moved over a hundredfold on 17 of 75 faces. Both searches share their potentials and their rules for sites, and can miss the same path. These are calculated steps on ideal slabs, and no forecast of whether or where a film grows, even where the methods agree. A rule that we built on such steps called 22 of 50 published cases of selective deposition rightly (44%), where always saying “no selectivity” gets 25."], "members": [{"member": "Hf(NMe₂)₄ [tetrakis(dimethylamido)hafnium]", "note": "[C₄H₁₀O₃Si]H* + Hf(NMe₂)₄ → [C₄H₁₀O₃Si]Hf(NMe₂)₃* + HNMe₂, where the inhibitor's group is in square brackets.", "r²SCAN+rVV10": -0.53, "rev-vdW-DF2": -0.29, "optB88-vdW": -0.76, "HSE06-D3(BJ)": -0.44, "ωB97M-V": -0.62}, {"member": "HfCl₄ [hafnium tetrachloride]", "note": "[C₄H₁₀O₃Si]H* + HfCl₄ → [C₄H₁₀O₃Si]HfCl₃* + HCl, where the inhibitor's group is in square brackets. Its top is a constrained structure, and no saddle. Somewhere on its path other bonds changed too, or an inhibitor was pushed up. Its products apart lie higher still.", "rev-vdW-DF2": 0.32, "optB88-vdW": 0.07, "HSE06-D3(BJ)": 0.14, "ωB97M-V": 0.22}, {"member": "HfCp(NMe₂)₃ [(cyclopentadienyl)tris(dimethylamido)hafnium]", "note": "[C₄H₁₀O₃Si]H* + HfCp(NMe₂)₃ → [C₄H₁₀O₃Si]Hf(C₅H₅)(NMe₂)₂* + HNMe₂, where the inhibitor's group is in square brackets. Its top is a constrained structure, and no saddle. Somewhere on its path other bonds changed too, or an inhibitor was pushed up.", "r²SCAN+rVV10": -0.3, "rev-vdW-DF2": 0.02, "optB88-vdW": -0.47, "ωB97M-V": -0.53}]}, {"quantity": "the whole precursor's adsorption energy on the layer with one molecule missing, in eV", "methods_and_checks": ["Plane-wave PAW DFT on slabs in the DFT code. Learned potentials proposed the structures, r²SCAN+rVV10 converged them, and any other method is a single point on those. Energies have no zero-point terms. Each member has the fastest of its searched reactions, by transition-state theory at 250 °C and 10 Pa, so the sort can change along the series. A product can fall back until its by-product leaves, or until a further step uses it up, which is assumed to take a second. An H atom that splits off an arriving molecule on a metal is assumed not to return. The layer is one packing in a small periodic cell, on an ideal slab, and a missing molecule repeats in every cell. A real layer has a range of gaps, and boundaries and dirt, and can spread aside to make room. A co-reactant can also change it, as by hydrolysing a silane's remaining ligands. So these numbers don't say whether a real film grows. No barrier in a layer has been checked against a measurement. Forty cases on layers were searched again, from another seed and with twice the effort. In r²SCAN+rVV10, 76 bound states moved by 0.06 eV on average (5% of the binding), and three were lower by 0.2 to 0.9 eV. 126 reactions' tops moved by 0.15 eV (13% of their mean distance from the gas's level): 12 were lower by 0.2 to 1.3 eV, and 14 higher by 0.2 to 1.0. So the fastest rate at 250 °C moved over a hundredfold on 17 of 75 faces. Both searches share their potentials and their rules for sites, and can miss the same path. These are calculated steps on ideal slabs, and no forecast of whether or where a film grows, even where the methods agree. A rule that we built on such steps called 22 of 50 published cases of selective deposition rightly (44%), where always saying “no selectivity” gets 25."], "members": [{"member": "Hf(NMe₂)₄ [tetrakis(dimethylamido)hafnium]", "r²SCAN+rVV10": -0.99, "rev-vdW-DF2": -0.88, "optB88-vdW": -1.23, "HSE06-D3(BJ)": -0.98, "ωB97M-V": -1.05}, {"member": "HfCl₄ [hafnium tetrachloride]", "r²SCAN+rVV10": -1.6, "rev-vdW-DF2": -1.36, "optB88-vdW": -1.63, "HSE06-D3(BJ)": -1.69, "ωB97M-V": -1.77}, {"member": "HfCp(NMe₂)₃ [(cyclopentadienyl)tris(dimethylamido)hafnium]", "r²SCAN+rVV10": -0.93, "rev-vdW-DF2": -0.78, "optB88-vdW": -1.14, "HSE06-D3(BJ)": -0.91, "ωB97M-V": -1.09}], "agreement": {"margin": 0.1, "all methods": {"on_each_member's_sign": {"agree": 3, "disagree": 0}, "on_each_pair's_order": {"agree": 2, "disagree": 0, "too_close_to_tell": 1}}, "rev-vdW-DF2 against r²SCAN+rVV10": {"on_each_member's_sign": {"agree": 3, "disagree": 0}, "on_each_pair's_order": {"agree": 2, "disagree": 0, "too_close_to_tell": 1}, "mean_difference": 0.167, "mean_absolute_difference_as_percent_of_the_mean_size": 14.2, "mean_absolute_difference_in_changes_between_members_as_percent_of_their_mean_size": 19.4}, "optB88-vdW against r²SCAN+rVV10": {"on_each_member's_sign": {"agree": 3, "disagree": 0}, "on_each_pair's_order": {"agree": 2, "disagree": 0, "too_close_to_tell": 1}, "mean_absolute_difference_as_percent_of_the_mean_size": 13.6, "mean_absolute_difference_in_changes_between_members_as_percent_of_their_mean_size": 31.3}, "HSE06-D3(BJ) against r²SCAN+rVV10": {"on_each_member's_sign": {"agree": 3, "disagree": 0}, "on_each_pair's_order": {"agree": 2, "disagree": 0, "too_close_to_tell": 1}, "mean_difference": -0.02, "mean_absolute_difference_as_percent_of_the_mean_size": 3.4, "mean_absolute_difference_in_changes_between_members_as_percent_of_their_mean_size": 16.4}, "ωB97M-V against r²SCAN+rVV10": {"on_each_member's_sign": {"agree": 3, "disagree": 0}, "on_each_pair's_order": {"agree": 2, "disagree": 0, "too_close_to_tell": 1}, "mean_difference": -0.13, "mean_absolute_difference_as_percent_of_the_mean_size": 11.1, "mean_absolute_difference_in_changes_between_members_as_percent_of_their_mean_size": 16.4}}}, {"quantity": "the energy of the fastest reaction's top on the layer with one molecule missing, from the reactants, in eV", "methods_and_checks": ["Plane-wave PAW DFT on slabs in the DFT code. Learned potentials proposed the structures, r²SCAN+rVV10 converged them, and any other method is a single point on those. Energies have no zero-point terms. Each member has the fastest of its searched reactions, by transition-state theory at 250 °C and 10 Pa, so the sort can change along the series. A product can fall back until its by-product leaves, or until a further step uses it up, which is assumed to take a second. An H atom that splits off an arriving molecule on a metal is assumed not to return. The layer is one packing in a small periodic cell, on an ideal slab, and a missing molecule repeats in every cell. A real layer has a range of gaps, and boundaries and dirt, and can spread aside to make room. A co-reactant can also change it, as by hydrolysing a silane's remaining ligands. So these numbers don't say whether a real film grows. No barrier in a layer has been checked against a measurement. Forty cases on layers were searched again, from another seed and with twice the effort. In r²SCAN+rVV10, 76 bound states moved by 0.06 eV on average (5% of the binding), and three were lower by 0.2 to 0.9 eV. 126 reactions' tops moved by 0.15 eV (13% of their mean distance from the gas's level): 12 were lower by 0.2 to 1.3 eV, and 14 higher by 0.2 to 1.0. So the fastest rate at 250 °C moved over a hundredfold on 17 of 75 faces. Both searches share their potentials and their rules for sites, and can miss the same path. These are calculated steps on ideal slabs, and no forecast of whether or where a film grows, even where the methods agree. A rule that we built on such steps called 22 of 50 published cases of selective deposition rightly (44%), where always saying “no selectivity” gets 25."], "members": [{"member": "Hf(NMe₂)₄ [tetrakis(dimethylamido)hafnium]", "note": "[C₄H₁₀O₃Si]H* + Hf(NMe₂)₄ → [C₄H₁₀O₃Si]Hf(NMe₂)₃* + HNMe₂, where the inhibitor's group is in square brackets.", "r²SCAN+rVV10": -0.83, "rev-vdW-DF2": -0.65, "optB88-vdW": -1.09, "HSE06-D3(BJ)": -0.78, "ωB97M-V": -0.94}, {"member": "HfCl₄ [hafnium tetrachloride]", "note": "O–H* + HfCl₄ → O–HfCl₃* + HCl. Its top is a constrained structure, and no saddle. Somewhere on its path other bonds changed too, or an inhibitor was pushed up.", "r²SCAN+rVV10": -0.57, "rev-vdW-DF2": -0.08, "optB88-vdW": -0.31, "HSE06-D3(BJ)": -0.53, "ωB97M-V": -0.83}, {"member": "HfCp(NMe₂)₃ [(cyclopentadienyl)tris(dimethylamido)hafnium]", "note": "[C₄H₁₀O₃Si]H* + HfCp(NMe₂)₃ → [C₄H₁₀O₃Si]Hf(C₅H₅)(NMe₂)₂* + HNMe₂, where the inhibitor's group is in square brackets.", "r²SCAN+rVV10": -0.75, "rev-vdW-DF2": -0.61, "optB88-vdW": -0.99, "HSE06-D3(BJ)": -0.72, "ωB97M-V": -0.8}], "agreement": {"margin": 0.1, "all methods": {"on_each_member's_sign": {"agree": 2, "disagree": 0, "too_close_to_tell": 1}, "on_each_pair's_order": {"agree": 1, "disagree": 0, "too_close_to_tell": 2}}, "rev-vdW-DF2 against r²SCAN+rVV10": {"on_each_member's_sign": {"agree": 2, "disagree": 0, "too_close_to_tell": 1}, "on_each_pair's_order": {"agree": 2, "disagree": 0, "too_close_to_tell": 1}, "mean_difference": 0.27, "mean_absolute_difference_as_percent_of_the_mean_size": 37.7, "mean_absolute_difference_in_changes_between_members_as_percent_of_their_mean_size": 134.6}, "optB88-vdW against r²SCAN+rVV10": {"on_each_member's_sign": {"agree": 3, "disagree": 0}, "on_each_pair's_order": {"agree": 2, "disagree": 0, "too_close_to_tell": 1}, "mean_difference": -0.08, "mean_absolute_difference_as_percent_of_the_mean_size": 35.3, "mean_absolute_difference_in_changes_between_members_as_percent_of_their_mean_size": 200.0}, "HSE06-D3(BJ) against r²SCAN+rVV10": {"on_each_member's_sign": {"agree": 3, "disagree": 0}, "on_each_pair's_order": {"agree": 2, "disagree": 0, "too_close_to_tell": 1}, "mean_difference": 0.04, "mean_absolute_difference_as_percent_of_the_mean_size": 5.6, "mean_absolute_difference_in_changes_between_members_as_percent_of_their_mean_size": 7.7}, "ωB97M-V against r²SCAN+rVV10": {"on_each_member's_sign": {"agree": 3, "disagree": 0}, "on_each_pair's_order": {"agree": 1, "disagree": 0, "too_close_to_tell": 2}, "mean_difference": -0.14, "mean_absolute_difference_as_percent_of_the_mean_size": 19.5, "mean_absolute_difference_in_changes_between_members_as_percent_of_their_mean_size": 80.8}}}]}